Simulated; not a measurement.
{"series": "The midpoint of the slip by 1/6[1 1 -2] on (1 1 1) in fcc Cu with a guest on a twelfth of the sites of Cu", "what_changes": "the guest", "about": "These values are gathered from the members' own records, and the series may have further members that aren't given here. A pair of members is compared in the methods that have both. The methods disagree on it if two put it in opposite orders, each by more than any stated margin, and it's otherwise too close to tell if one is within that margin. Signs are counted likewise. A percentage is null where the mean size is within the margin. Agreement between methods doesn't show that they're right.", "quantities": [{"quantity": "the fault's energy, in mJ/m²", "methods_and_checks": ["r²SCAN relaxed a member in the DFT code, with plane waves and PAW, and any other functional is a single point on that structure, scaled to its own volume but for HSE06 and TASK. The energy of slip hasn't been checked against measurements."], "members": [{"member": "none", "r2SCAN": 185.0, "PBEsol": 190.0, "RPBE": 151.0}, {"member": "Mg", "note": "Its 3 quasirandom cells span 3.3 mJ/m².", "r2SCAN": 151.0, "PBEsol": 155.0, "RPBE": 124.0}, {"member": "Al", "note": "Its 3 quasirandom cells span 0.8 mJ/m².", "r2SCAN": 160.0, "PBEsol": 162.0, "RPBE": 135.0}, {"member": "Si", "note": "Its 3 quasirandom cells span 2.7 mJ/m².", "r2SCAN": 149.0, "PBEsol": 151.0, "RPBE": 123.0}, {"member": "Ti", "note": "Its 3 quasirandom cells span 10.4 mJ/m². For 14 of the structures r²SCAN's search found a state with moments on most atoms of an element, of up to 0.6 μB, and up to 2.1 meV an atom lower. The host isn't a magnet, so that was taken as the functional's error, and the state without spin is given. Other structures kept more local moments, so their energies may be too low against these. In RPBE a state with moments on most atoms of an element lay lower, and was set aside for the one without spin. r²SCAN gave atoms moments of up to 0.52 μB, though the host isn't a magnet. It tends to overstate metals' magnetism.", "r2SCAN": 157.0, "PBEsol": 164.0, "RPBE": 135.0}, {"member": "Ni", "note": "Its 3 quasirandom cells span 0.7 mJ/m².", "r2SCAN": 202.0, "PBEsol": 206.0, "RPBE": 167.0}, {"member": "Zn", "note": "Its 3 quasirandom cells span 0.3 mJ/m².", "r2SCAN": 172.0, "PBEsol": 175.0, "RPBE": 142.0}, {"member": "Ga", "note": "Its 3 quasirandom cells span 0.5 mJ/m².", "r2SCAN": 156.0, "PBEsol": 158.0, "RPBE": 128.0}, {"member": "Ge", "note": "Its 3 quasirandom cells span 2.1 mJ/m².", "r2SCAN": 142.0, "PBEsol": 144.0, "RPBE": 117.0}, {"member": "Pd", "note": "Its 3 quasirandom cells span 1.8 mJ/m².", "r2SCAN": 180.0, "PBEsol": 187.0, "RPBE": 151.0}, {"member": "Ag", "note": "Its 3 quasirandom cells span 1.7 mJ/m².", "r2SCAN": 160.0, "PBEsol": 167.0, "RPBE": 131.0}, {"member": "In", "note": "Its 3 quasirandom cells span 5.2 mJ/m².", "r2SCAN": 128.0, "PBEsol": 132.0, "RPBE": 106.0}, {"member": "Pt", "note": "Its 3 quasirandom cells span 2.0 mJ/m².", "r2SCAN": 185.0, "PBEsol": 191.0, "RPBE": 158.0}, {"member": "Au", "note": "Its 3 quasirandom cells span 1.5 mJ/m².", "r2SCAN": 163.0, "PBEsol": 170.0, "RPBE": 136.0}], "agreement": {"margin": 3.0, "all methods": {"on_each_member's_sign": {"agree": 14, "disagree": 0}, "on_each_pair's_order": {"agree": 79, "disagree": 1, "too_close_to_tell": 11}}, "PBEsol against r2SCAN": {"on_each_member's_sign": {"agree": 14, "disagree": 0}, "on_each_pair's_order": {"agree": 81, "disagree": 0, "too_close_to_tell": 10}, "mean_difference": 4.43, "mean_absolute_difference_as_percent_of_the_mean_size": 2.7, "mean_absolute_difference_in_changes_between_members_as_percent_of_their_mean_size": 10.6}, "RPBE against r2SCAN": {"on_each_member's_sign": {"agree": 14, "disagree": 0}, "on_each_pair's_order": {"agree": 80, "disagree": 0, "too_close_to_tell": 11}, "mean_difference": -27.6, "mean_absolute_difference_as_percent_of_the_mean_size": 16.9, "mean_absolute_difference_in_changes_between_members_as_percent_of_their_mean_size": 19.0}}}]}